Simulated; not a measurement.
{"series": "Adsorption of OHx on bare amorphous HfO₂", "what_changes": "the number of H", "about": "These values are gathered from the members' own records, and the series may have further members that aren't given here. A pair of members is compared in the methods that have both. The methods disagree on it if two put it in opposite orders, each by more than any stated margin, and it's otherwise too close to tell if one is within that margin. Signs are counted likewise. A percentage is null where the mean size is within the margin. Agreement between methods doesn't show that they're right.", "quantities": [{"quantity": "adsorption energy, in eV", "methods_and_checks": ["Plane-wave PAW DFT, with one adsorbate in a periodic slab's cell. A learned potential proposed the poses, r²SCAN+rVV10 relaxed the best, and the other functionals took its lowest structure, which they relaxed again on metals and left as it was elsewhere, so another form may be lower in them. Each value is for the lowest structure found in which the adsorbate stays whole, counted from the clean slab and the free adsorbate, and is negative for binding. A member that reacted in every start, or in effect in its lowest structure, is missing. Reactions weren't searched for and no barrier was calculated, so a member with no remark on a lower product may be only metastable too. Members can also differ in their cell, as each one's coverage shows, and unlike surfaces in their slab's thickness and in how fully they're ended."], "members": [{"member": "O", "note": "0.8 per nm²; O bonded to the surface's Hf at 2.18 Å; its class is unchecked against measurements", "r²SCAN+rVV10": -2.85, "rev-vdW-DF2": -3.08, "RPBE-D3": -2.53, "HSE06-D3": -2.61, "ωB97M-V": -2.73}, {"member": "OH", "note": "0.8 per nm²; O bonded to the surface's Hf at 1.92 Å; its class is unchecked against measurements", "r²SCAN+rVV10": -2.06, "rev-vdW-DF2": -2.16, "RPBE-D3": -1.83, "HSE06-D3": -1.81, "ωB97M-V": -1.71}, {"member": "H2O", "note": "0.8 per nm²; O bonded to the surface's Hf at 2.19 Å, hydrogen-bonded; the search also met a lower product of a reaction, at -1.89 eV in r²SCAN+rVV10; its class is unchecked against measurements", "r²SCAN+rVV10": -1.79, "rev-vdW-DF2": -1.58, "RPBE-D3": -1.4, "HSE06-D3": -1.7, "ωB97M-V": -1.73}], "agreement": {"margin": 0.05, "all methods": {"on_each_member's_sign": {"agree": 3, "disagree": 0}, "on_each_pair's_order": {"agree": 2, "disagree": 0, "too_close_to_tell": 1}}, "rev-vdW-DF2 against r²SCAN+rVV10": {"on_each_member's_sign": {"agree": 3, "disagree": 0}, "on_each_pair's_order": {"agree": 3, "disagree": 0}, "mean_difference": -0.04, "mean_absolute_difference_as_percent_of_the_mean_size": 8.1, "mean_absolute_difference_in_changes_between_members_as_percent_of_their_mean_size": 41.5}, "RPBE-D3 against r²SCAN+rVV10": {"on_each_member's_sign": {"agree": 3, "disagree": 0}, "on_each_pair's_order": {"agree": 3, "disagree": 0}, "mean_difference": 0.313, "mean_absolute_difference_as_percent_of_the_mean_size": 14.0, "mean_absolute_difference_in_changes_between_members_as_percent_of_their_mean_size": 15.1}, "HSE06-D3 against r²SCAN+rVV10": {"on_each_member's_sign": {"agree": 3, "disagree": 0}, "on_each_pair's_order": {"agree": 3, "disagree": 0}, "mean_difference": 0.193, "mean_absolute_difference_as_percent_of_the_mean_size": 8.7, "mean_absolute_difference_in_changes_between_members_as_percent_of_their_mean_size": 15.1}, "ωB97M-V against r²SCAN+rVV10": {"on_each_member's_sign": {"agree": 3, "disagree": 0}, "on_each_pair's_order": {"agree": 2, "disagree": 0, "too_close_to_tell": 1}, "mean_difference": 0.177, "mean_absolute_difference_as_percent_of_the_mean_size": 7.9, "mean_absolute_difference_in_changes_between_members_as_percent_of_their_mean_size": 27.4}}}]}